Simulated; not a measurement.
{"material": "I-42d AgAlSe₂(103) on P2₁/c La₂SiO₅(010)", "family": "junctions of semiconductors and insulators", "design": {"substrate": "La2SiO5", "film": "AgAlSe2", "fit": 1}, "method": "One abrupt interface between two stoichiometric slabs in vacuum, at 0 K, with the film strained to the substrate. Indices are on the axes of each space group's standard setting. Each crystal was relaxed beforehand in r²SCAN+rVV10 in VASP. The learned potential PET-MAD ranked its faces and endings, and with D3 chose the arrangement, and but for magnetic metals and some other magnets set the film's thinning and inner displacements and each slab's far face, which DFT holds as they are. r²SCAN+rVV10 in our DFT code (PAW, 480 eV, dipole correction) relaxed up to 6 Å on each side of the interface, and the same atoms of each slab alone, for up to three pairs of endings. The values are those of the pair with the highest work of separation less the cost of its two cuts, which is the potential's less what the bare slabs gain in DFT. Band edges are those of the unstrained bulk crystals in HSE06, plus any spin–orbit shift from r²SCAN in VASP, lined up by the atoms' potentials in each slab's middle, and followed to the interface along any field there.", "check_against_measurements": {"summary": "The valence offsets were compared with published measurements on 103 pairs, whatever face was measured, and the conduction offsets on 40, many of them derived from measured gaps. They were 0.91 and 0.93 eV off (root mean square). Half of the valence offsets were within 0.38 eV, but 19 missed by over 1 eV, and the worst by 3.9 eV. Sorted afterwards, those with a face that is said to be made neutral by a partly filled plane, or with a warning of a field, did no better than predicting no change, and those with a gap of over 6 eV were about 1.2 eV off. The work and the dipole are unchecked. About a fifth of the library was added after this comparison: most of its magnets, ordered alloys and semimetals, every crystal of over 24 atoms, and those with Pr, Nd or a noble gas.", "properties": {"valence offset": {"bar": "missed, with a mean error in a change of 0.92 eV, against a bar of 0.35 and 1.76 for predicting no change", "least_change_taken_as_resolved": "0.95 eV"}, "conduction offset": {"bar": "missed, with a mean error in a change of 0.70 eV, against a bar of 0.35 and 1.42 for predicting no change", "least_change_taken_as_resolved": "0.95 eV"}}}, "known_limit": "Our DFT code often warns that a k-mesh, which is shifted off Γ, lacks the crystal's symmetry. For 107 bulk crystals with that warning, the HSE06 gaps were within 0.1 eV of VASP's. Its effect on the slabs is untested.", "warnings": ["Only those faces of La₂SiO₅ that have small cells were tried, so it may have one of lower energy.", "Nothing tests how far the two crystals would react in time, or whether this interface could be grown. Other faces, endings or oxygen contents can give very different values."], "caution": "Some of these results are doubtful; see the notes after them.", "substrate": {"formula": "La2SiO5", "space_group": "P2_1/c", "lattice_lengths_A": [9.279, 7.502, 7.012], "face": "(010)", "cells_in_the_ending": 1, "outer_planes_before_relaxing": "O, La₂O₂ at 0.8 Å, SiO at 1.3 Å, O at 1.6 Å", "on_the_relaxed_bare_face": "each element's outermost atom lies at a depth of 0.0 Å for O, 0.9 Å for La and 1.2 Å for Si", "hse06_gap_eV": 6.24, "r2scan_rvv10_gap_without_spin_orbit_coupling_eV": 5.07, "spin_orbit_coupling_included": true, "bare_ionisation_energy_eV": 6.88, "bare_electron_affinity_eV": 0.64}, "film": {"formula": "AgAlSe2", "space_group": "I-42d", "lattice_lengths_A": [5.976, 5.976, 10.875], "face": "(103)", "cells_in_the_ending": 1, "outer_planes_before_relaxing": "Se, Al at 0.5 Å, Se at 0.9 Å, Al at 1.3 Å", "on_the_relaxed_bare_face": "each element's outermost atom lies at a depth of 0.0 Å for Se, 1.4 Å for Al and 2.2 Å for Ag", "note": "The lattice lengths are the unstrained crystal's, and the bare levels the strained film's.", "hse06_gap_eV": 2.31, "r2scan_rvv10_gap_without_spin_orbit_coupling_eV": 1.78, "spin_orbit_coupling_included": true, "bare_ionisation_energy_eV": 6.82, "bare_electron_affinity_eV": 4.51}, "fit": "3 cells of AgAlSe₂(103) on 3 of La₂SiO₅(010), with [33-1] along [10-1], in 185.0 Å² and 384 atoms; the film is strained by +2.5% and −4.0% in the plane and +0.9% along its normal", "values": {"valence_offset_eV": 1.7, "conduction_offset_eV": -2.23, "work_of_separation_J_per_m2": 1.07, "shortest_distance_across_A": 1.75, "interface_dipole_eV": 1.64, "alignment": "straddling (type I), with the lower conduction edge in AgAlSe₂ and the higher valence edge in AgAlSe₂"}, "standard_errors": {}, "definitions": {"valence_offset_eV": "The film's valence edge less the substrate's.", "conduction_offset_eV": "The film's conduction edge less the substrate's.", "work_of_separation_J_per_m2": "The energy to part the interface into two relaxed slabs, with the film still strained.", "shortest_distance_across_A": "The shortest distance between an atom of the substrate and one of the film.", "interface_dipole_eV": "How far joining raises the film's levels against the substrate's, from where a common vacuum level puts them."}, "search": ["the learned potential PET-MAD, with D3's dispersion, relaxed 32 placings of 2 pairs of endings, and has a work of separation of 1.09 J/m² for this one", "La₂SiO₅ ends, before relaxing and in one cell of its face, in O, La₂O₂ at 0.8 Å, SiO at 1.3 Å, O at 1.6 Å", "AgAlSe₂ ends, before relaxing and in one cell of its face, in Se, Al at 0.5 Å, Se at 0.9 Å, Al at 1.3 Å"], "other_endings": ["in the same DFT with AgAlSe₂ ending in Ag, Se at 0.4 Å, AgSe at 0.9 Å, Al at 1.5 Å, which ranks 0.45 J/m² behind: valence offset +1.36 eV, conduction offset −2.57 eV, dipole +0.97 eV and work of separation 0.60 J/m², with a bare ionisation energy of 6.49 eV for AgAlSe₂ and Al–O nearest across (its joined cell's furthest atom, of Ag, moved 2.32 Å; less sure, for a rearranged joined cell)"], "bonding": "shortest distance across 1.75 Å (Al–O, the film's atom first); contacts within 1.17 times their covalent radii and 0.7 Å of both atoms' shortest: Al–O 2.7 per nm² at 1.75–1.84 Å, Se–La 5.9 per nm² at 3.01–3.65 Å", "structure": {"cell_A": [[-9.974, 8.794, 0.0], [-11.061, -8.794, 0.0], [0.0, 0.0, 51.2]], "symbols": "O La O O La Si O O O O Si La O O La O O La O O La Si O O O O Si La O O La O O La O O La Si O O O O Si La O O La O O La O O La Si O O O O Si La O O La O O La O O La Si O O O O Si La O O La O O La O O La Si O O O O Si La O O La O O La O O La Si O O O O Si La O O La O O La O O La Si O O O O Si La O O La O O La O O La Si O O O O Si La O O La O O La O O La Si O O O O Si La O O La O O La O O La Si O O O O Si La O O La O O La O O La Si O O O O Si La O O La O O La O O La Si O O O O Si La O O La O O La O O La Si O O O O Si La O O La O O La O O La Si O O O O Si La O O La O Ag Se Ag Se Al Se Al Se Ag Se Ag Se Al Se Al Se Ag Se Ag Se Al Se Al Se Ag Se Ag Se Al Se Al Se Ag Se Ag Se Al Se Al Se Ag Se Ag Se Al Se Al Se Ag Se Ag Se Al Se Al Se Ag Se Ag Se Al Se Al Se Ag Se Ag Se Al Se Al Se Ag Se Ag Se Al Se Al Se Ag Se Ag Se Al Se Al Se Ag Se Ag Se Al Se Al Se Ag Se Ag Se Al Se Al Se Ag Se Ag Se Al Se Al Se Ag Se Ag Se Al Se Al Se Ag Se Ag Se Al Se Al Se Ag Se Ag Se Al Se Al Se Ag Se Ag Se Al Se Al Se", "substrate_atoms": 240, "positions_from_the_learned_potential_A": [[-14.3, 3.74, 6.86], [-13.11, 5.48, 7.91], [-7.19, 1.08, 7.65], [-3.02, -0.99, 7.66], [-5.15, -0.16, 7.71], [-14.4, 2.65, 8.02], [-5.3, -2.5, 8.1], [-10.76, 5.42, 8.45], [-13.22, 3.13, 9.08], [-8.73, 2.62, 9.02], [-9.47, 6.11, 9.17], [-8.86, 0.14, 9.34], [-11.23, 0.94, 9.47], [-6.71, -1.09, 9.58], [-10.93, 3.39, 9.86], [-9.12, 5.21, 10.47], [-12.69, 5.25, 10.5], [-14.5, 3.4, 11.22], [-3.1, -1.03, 11.36], [-7.68, 1.0, 11.39], [-12.45, 0.08, 11.41], [-12.9, 6.2, 11.78], [-12.31, 2.57, 11.84], [-9.83, 3.19, 12.1], [-4.18, -3.2, 12.64], [-11.68, 6.22, 12.89], [-11.11, 2.63, 12.95], [-1.61, -0.1, 13.3], [-6.35, -0.99, 13.31], [-10.91, 1.05, 13.35], [-9.48, 5.37, 13.52], [-11.35, 3.58, 14.22], [-14.85, 3.58, 14.26], [-12.98, 5.37, 14.96], [-7.41, 1.05, 15.12], [-2.85, -0.99, 15.16], [-5.11, -0.1, 15.18], [-14.61, 2.63, 15.53], [-5.21, -2.58, 15.58], [-10.65, 5.59, 15.83], [-13.35, 3.2, 16.39], [-8.82, 2.58, 16.64], [-9.38, 6.17, 16.7], [-8.91, 0.1, 17.05], [-11.18, 0.99, 17.06], [-6.62, -1.05, 17.1], [-11.01, 3.42, 17.27], [-9.14, 5.21, 17.97], [-12.65, 5.21, 18.01], [-14.52, 3.42, 18.71], [-3.11, -1.05, 18.87], [-7.67, 0.99, 18.91], [-12.42, 0.1, 18.93], [-12.89, 6.17, 19.28], [-12.32, 2.58, 19.33], [-9.84, 3.2, 19.58], [-4.19, -3.2, 20.13], [-11.67, 6.2, 20.37], [-11.1, 2.6, 20.43], [-1.61, -0.11, 20.88], [-6.35, -1.01, 20.82], [-10.91, 1.03, 20.85], [-9.49, 5.39, 20.99], [-11.31, 3.55, 21.7], [-14.84, 3.53, 21.7], [-13.05, 5.35, 22.39], [-7.22, 1.12, 22.63], [-2.85, -1.06, 22.68], [-5.11, -0.18, 22.75], [-14.57, 2.64, 23.02], [-5.28, -2.69, 23.09], [-10.69, 5.5, 23.2], [-13.18, 3.15, 23.69], [-8.93, 2.5, 23.8], [-9.59, 6.25, 24.15], [-8.76, 0.14, 24.65], [-11.23, 0.67, 24.87], [-6.77, -1.08, 24.4], [-10.95, 3.34, 24.46], [-9.9, 5.48, 25.58], [-7.29, 3.74, 6.86], [-17.15, -3.31, 7.91], [-11.24, -7.72, 7.65], [-17.05, -0.99, 7.66], [-19.18, -0.16, 7.71], [-7.39, 2.65, 8.02], [-8.26, 6.3, 8.1], [-14.81, -3.37, 8.45], [-6.21, 3.13, 9.08], [-12.78, -6.17, 9.02], [-13.52, -2.68, 9.17], [-1.85, 0.14, 9.34], [-4.22, 0.94, 9.47], [-9.67, 7.7, 9.58], [-3.92, 3.39, 9.86], [-13.17, -3.58, 10.47], [-16.74, -3.54, 10.5], [-7.49, 3.4, 11.22], [-17.13, -1.03, 11.36], [-11.73, -7.79, 11.39], [-5.44, 0.08, 11.41], [-16.95, -2.59, 11.78], [-5.29, 2.57, 11.84], [-13.88, -5.6, 12.1], [-7.14, 5.59, 12.64], [-15.73, -2.58, 12.89], [-4.1, 2.63, 12.95], [-15.63, -0.1, 13.3], [-9.31, 7.8, 13.31], [-3.9, 1.05, 13.35], [-13.53, -3.42, 13.52], [-4.34, 3.58, 14.22], [-7.84, 3.58, 14.26], [-17.03, -3.42, 14.96], [-11.46, -7.74, 15.12], [-16.87, -0.99, 15.16], [-19.13, -0.1, 15.18], [-7.6, 2.63, 15.53], [-8.17, 6.22, 15.58], [-14.7, -3.2, 15.83], [-6.34, 3.2, 16.39], [-12.87, -6.22, 16.64], [-13.43, -2.63, 16.7], [-1.9, 0.1, 17.05], [-4.17, 0.99, 17.06], [-9.58, 7.74, 17.1], [-4.0, 3.42, 17.27], [-13.19, -3.58, 17.97], [-16.7, -3.58, 18.01], [-7.51, 3.42, 18.71], [-17.13, -1.05, 18.87], [-11.72, -7.8, 18.91], [-5.41, 0.1, 18.93], [-16.94, -2.63, 19.28], [-5.31, 2.58, 19.33], [-13.89, -5.59, 19.58], [-7.17, 5.64, 20.11], [-15.75, -2.56, 20.39], [-4.09, 2.61, 20.44], [-15.65, -0.04, 20.83], [-9.29, 7.84, 20.91], [-3.91, 1.04, 20.85], [-13.53, -3.34, 20.94], [-4.31, 3.58, 21.71], [-7.76, 3.6, 21.63], [-17.14, -3.33, 22.37], [-11.84, -7.66, 22.77], [-16.87, -0.91, 22.76], [-19.18, 0.07, 22.91], [-7.53, 2.7, 22.96], [-8.19, 6.1, 23.33], [-14.78, -3.1, 23.21], [-6.31, 3.42, 23.79], [-12.28, -6.17, 24.86], [-13.46, -2.52, 24.0], [-1.97, 0.04, 24.67], [-3.92, 1.19, 24.28], [-9.84, 7.82, 24.24], [-3.92, 3.37, 24.22], [-13.04, -3.73, 24.95], [-11.34, -5.06, 6.86], [-10.14, -3.31, 7.91], [-14.21, 1.08, 7.65], [-10.04, -0.99, 7.66], [-12.16, -0.16, 7.71], [-11.44, -6.15, 8.02], [-12.31, -2.5, 8.1], [-7.8, -3.37, 8.45], [-10.26, -5.66, 9.08], [-15.74, 2.62, 9.02], [-6.51, -2.68, 9.17], [-15.88, 0.14, 9.34], [-18.24, 0.94, 9.47], [-13.72, -1.09, 9.58], [-7.96, -5.4, 9.86], [-6.15, -3.58, 10.47], [-9.73, -3.54, 10.5], [-11.54, -5.4, 11.22], [-10.11, -1.03, 11.36], [-14.69, 1.0, 11.39], [-19.46, 0.08, 11.41], [-9.94, -2.59, 11.78], [-9.34, -6.22, 11.84], [-16.84, 3.19, 12.1], [-11.19, -3.2, 12.64], [-8.71, -2.58, 12.89], [-8.15, -6.17, 12.95], [-8.62, -0.1, 13.3], [-13.36, -0.99, 13.31], [-17.92, 1.05, 13.35], [-6.52, -3.42, 13.52], [-8.38, -5.21, 14.22], [-11.89, -5.21, 14.26], [-10.02, -3.42, 14.96], [-14.42, 1.05, 15.12], [-9.86, -0.99, 15.16], [-12.12, -0.1, 15.18], [-11.65, -6.17, 15.53], [-12.22, -2.58, 15.58], [-7.69, -3.2, 15.83], [-10.39, -5.59, 16.39], [-15.83, 2.58, 16.64], [-6.42, -2.63, 16.7], [-15.92, 0.1, 17.05], [-18.19, 0.99, 17.06], [-13.63, -1.05, 17.1], [-8.05, -5.37, 17.27], [-6.18, -3.58, 17.97], [-9.69, -3.58, 18.01], [-11.56, -5.37, 18.71], [-10.12, -1.05, 18.87], [-14.68, 0.99, 18.91], [-19.43, 0.1, 18.93], [-9.93, -2.63, 19.28], [-9.36, -6.22, 19.33], [-16.85, 3.2, 19.58], [-11.18, -3.27, 20.14], [-8.75, -2.52, 20.42], [-8.16, -6.14, 20.44], [-8.58, -0.06, 20.87], [-13.4, -0.95, 20.78], [-17.95, 1.1, 20.92], [-6.55, -3.44, 20.99], [-8.41, -5.06, 21.57], [-12.11, -5.03, 22.35], [-10.04, -3.41, 22.52], [-14.43, 1.03, 22.66], [-9.74, -0.88, 22.81], [-12.13, -0.02, 22.78], [-11.54, -6.17, 23.34], [-12.27, -2.35, 22.87], [-7.72, -3.4, 23.39], [-9.95, -6.0, 23.55], [-15.8, 2.58, 24.08], [-6.52, -2.65, 24.16], [-15.83, 0.18, 24.57], [-17.97, 0.93, 24.69], [-13.73, -1.06, 24.58], [-7.98, -5.57, 24.78], [-6.3, -3.44, 25.58], [-8.47, -2.08, 43.56], [-6.88, -0.36, 44.34], [-4.98, -1.78, 43.24], [-2.64, -0.85, 43.95], [-11.19, 6.98, 42.48], [-9.31, 1.88, 42.45], [-7.25, 0.57, 42.24], [-5.35, 2.02, 41.68], [-3.22, 0.3, 41.68], [-11.62, 5.19, 41.0], [-10.26, -8.09, 40.47], [-7.71, -0.8, 40.3], [-5.98, -2.37, 39.82], [-4.01, -1.01, 39.47], [-12.04, 6.5, 39.03], [-10.18, 7.93, 38.52], [-8.35, 0.65, 38.23], [-6.32, 2.3, 37.86], [-4.38, 0.58, 37.42], [-12.56, 5.04, 37.21], [-11.52, -8.18, 36.67], [-9.16, -1.03, 36.33], [-7.19, -2.29, 35.9], [-5.33, -0.86, 35.4], [-3.14, -2.28, 35.11], [-1.11, -0.63, 34.73], [-9.14, 6.44, 34.29], [-7.35, 2.11, 34.08], [-5.59, 0.62, 33.54], [-3.58, 1.9, 33.2], [-1.62, 0.64, 32.77], [-10.1, 5.0, 32.27], [-8.26, -2.28, 31.98], [-6.11, -0.85, 31.71], [-4.06, -2.41, 31.08], [-2.1, -0.71, 30.88], [-10.38, 6.5, 30.42], [-8.54, 1.51, 30.38], [-6.67, 0.23, 29.67], [-4.73, 1.59, 29.2], [-2.26, 0.89, 28.66], [-11.17, 4.92, 28.84], [-19.57, 1.0, 28.33], [-6.86, -0.82, 27.53], [-5.43, -2.73, 26.93], [-13.19, 6.09, 25.82], [-10.97, 6.15, 26.84], [-10.5, 8.36, 27.23], [-18.81, 0.85, 43.56], [-17.22, 2.58, 44.34], [-15.31, 1.15, 43.24], [-12.97, 2.08, 43.95], [-11.56, 1.12, 42.48], [-9.67, -3.98, 42.45], [-7.61, -5.29, 42.24], [-5.71, -3.84, 41.68], [-13.56, 3.23, 41.68], [-11.98, -0.67, 41.0], [-9.54, 3.63, 40.47], [-18.05, 2.13, 40.3], [-16.32, 0.56, 39.82], [-14.35, 1.93, 39.47], [-12.4, 0.64, 39.03], [-10.54, 2.07, 38.52], [-8.71, -5.21, 38.23], [-6.68, -3.56, 37.86], [-14.72, 3.51, 37.42], [-12.92, -0.82, 37.21], [-10.8, 3.55, 36.67], [-9.52, -6.9, 36.33], [-17.53, 0.64, 35.9], [-15.67, 2.07, 35.4], [-13.48, 0.65, 35.11], [-11.44, 2.3, 34.73], [-9.51, 0.58, 34.29], [-7.71, -3.75, 34.08], [-15.92, 3.55, 33.54], [-13.92, 4.83, 33.2], [-11.95, 3.57, 32.77], [-10.46, -0.86, 32.27], [-18.6, 0.65, 31.98], [-16.57, 2.3, 31.57], [-14.68, 0.49, 30.97], [-12.41, 1.96, 31.01], [-10.68, 0.45, 30.31], [-9.07, -3.81, 30.04], [-7.12, -5.07, 29.69], [-5.2, -3.77, 29.1], [-13.37, 3.16, 28.93], [-11.31, -0.83, 28.38], [-8.86, 3.69, 29.02], [-17.31, 2.21, 27.83], [-15.23, 1.19, 28.39], [-13.72, 1.8, 26.68], [-11.5, 0.79, 26.61], [-9.65, 2.18, 26.93], [-8.11, 3.78, 43.56], [-6.52, 5.51, 44.34], [-15.67, -4.72, 43.24], [-13.34, -3.78, 43.95], [-11.92, -4.74, 42.48], [-8.95, 7.74, 42.45], [-17.95, -2.36, 42.24], [-16.05, -0.91, 41.68], [-13.92, -2.63, 41.68], [-12.35, -6.53, 41.0], [-9.9, -2.23, 40.47], [-7.35, 5.07, 40.3], [-5.62, 3.5, 39.82], [-14.71, -3.94, 39.47], [-12.76, -5.23, 39.03], [-10.91, -3.79, 38.52], [-7.99, 6.51, 38.23], [-17.02, -0.63, 37.86], [-15.08, -2.36, 37.42], [-13.28, -6.68, 37.21], [-11.16, -2.31, 36.67], [-8.79, 4.83, 36.33], [-6.83, 3.57, 35.9], [-16.03, -3.79, 35.4], [-13.84, -5.21, 35.11], [-11.81, -3.56, 34.73], [-9.87, -5.29, 34.29], [-18.05, -0.82, 34.08], [-16.29, -2.31, 33.54], [-14.28, -1.03, 33.2], [-12.32, -2.29, 32.77], [-10.82, -6.72, 32.27], [-7.9, 3.58, 31.98], [-16.91, -3.58, 31.59], [-4.03, 3.39, 31.02], [-12.9, -3.79, 31.0], [-11.05, -5.17, 30.39], [-19.42, -0.99, 30.12], [-17.51, -2.26, 29.68], [-15.49, -1.08, 28.94], [-13.24, -2.54, 28.67], [-11.53, -5.96, 28.22], [-9.04, -2.24, 27.85], [-6.96, 5.03, 27.92], [-5.09, 3.74, 28.43], [-14.49, -4.26, 27.09], [-12.04, -4.75, 26.0], [-10.03, -3.46, 25.74]], "relaxed_positions_A": [[-14.3, 3.74, 6.86], [-13.11, 5.48, 7.91], [-7.19, 1.08, 7.65], [-3.02, -0.99, 7.66], [-5.15, -0.16, 7.71], [-14.4, 2.65, 8.02], [-5.3, -2.5, 8.1], [-10.76, 5.42, 8.45], [-13.22, 3.13, 9.08], [-8.73, 2.62, 9.02], [-9.47, 6.11, 9.17], [-8.86, 0.14, 9.34], [-11.23, 0.94, 9.47], [-6.71, -1.09, 9.58], [-10.93, 3.39, 9.86], [-9.12, 5.21, 10.47], [-12.69, 5.25, 10.5], [-14.5, 3.4, 11.22], [-3.1, -1.03, 11.36], [-7.68, 1.0, 11.39], [-12.45, 0.08, 11.41], [-12.9, 6.2, 11.78], [-12.31, 2.57, 11.84], [-9.83, 3.19, 12.1], [-4.18, -3.2, 12.64], [-11.68, 6.22, 12.89], [-11.11, 2.63, 12.95], [-1.61, -0.1, 13.3], [-6.35, -0.99, 13.31], [-10.91, 1.05, 13.35], [-9.48, 5.37, 13.52], [-11.35, 3.58, 14.22], [-14.85, 3.58, 14.26], [-12.98, 5.37, 14.96], [-7.41, 1.05, 15.12], [-2.85, -0.99, 15.16], [-5.11, -0.1, 15.18], [-14.61, 2.63, 15.53], [-5.21, -2.58, 15.58], [-10.65, 5.59, 15.83], [-13.35, 3.2, 16.39], [-8.82, 2.58, 16.64], [-9.38, 6.17, 16.7], [-8.91, 0.1, 17.05], [-11.18, 0.99, 17.06], [-6.62, -1.05, 17.1], [-11.01, 3.42, 17.27], [-9.14, 5.21, 17.97], [-12.65, 5.21, 18.01], [-14.52, 3.42, 18.71], [-3.11, -1.05, 18.87], [-7.67, 0.99, 18.91], [-12.42, 0.1, 18.93], [-12.89, 6.17, 19.28], [-12.32, 2.58, 19.33], [-9.84, 3.2, 19.58], [-4.19, -3.2, 20.13], [-11.67, 6.2, 20.38], [-11.1, 2.6, 20.44], [-1.62, -0.11, 20.87], [-6.36, -1.01, 20.81], [-10.91, 1.03, 20.86], [-9.49, 5.38, 21.0], [-11.3, 3.55, 21.71], [-14.84, 3.53, 21.7], [-13.06, 5.34, 22.38], [-7.23, 1.11, 22.63], [-2.86, -1.07, 22.69], [-5.12, -0.19, 22.75], [-14.58, 2.63, 23.02], [-5.29, -2.7, 23.09], [-10.7, 5.5, 23.22], [-13.19, 3.14, 23.7], [-8.93, 2.52, 23.78], [-9.6, 6.25, 24.16], [-8.75, 0.18, 24.63], [-11.24, 0.71, 24.88], [-6.78, -1.09, 24.42], [-10.96, 3.33, 24.45], [-9.88, 5.47, 25.6], [-7.29, 3.74, 6.86], [-17.15, -3.31, 7.91], [-11.24, -7.72, 7.65], [-17.05, -0.99, 7.66], [-19.18, -0.16, 7.71], [-7.39, 2.65, 8.02], [-8.26, 6.3, 8.1], [-14.81, -3.37, 8.45], [-6.21, 3.13, 9.08], [-12.78, -6.17, 9.02], [-13.52, -2.68, 9.17], [-1.85, 0.14, 9.34], [-4.22, 0.94, 9.47], [-9.67, 7.7, 9.58], [-3.92, 3.39, 9.86], [-13.17, -3.58, 10.47], [-16.74, -3.54, 10.5], [-7.49, 3.4, 11.22], [-17.13, -1.03, 11.36], [-11.73, -7.79, 11.39], [-5.44, 0.08, 11.41], [-16.95, -2.59, 11.78], [-5.29, 2.57, 11.84], [-13.88, -5.6, 12.1], [-7.14, 5.59, 12.64], [-15.73, -2.58, 12.89], [-4.1, 2.63, 12.95], [-15.63, -0.1, 13.3], [-9.31, 7.8, 13.31], [-3.9, 1.05, 13.35], [-13.53, -3.42, 13.52], [-4.34, 3.58, 14.22], [-7.84, 3.58, 14.26], [-17.03, -3.42, 14.96], [-11.46, -7.74, 15.12], [-16.87, -0.99, 15.16], [-19.13, -0.1, 15.18], [-7.6, 2.63, 15.53], [-8.17, 6.22, 15.58], [-14.7, -3.2, 15.83], [-6.34, 3.2, 16.39], [-12.87, -6.22, 16.64], [-13.43, -2.63, 16.7], [-1.9, 0.1, 17.05], [-4.17, 0.99, 17.06], [-9.58, 7.74, 17.1], [-4.0, 3.42, 17.27], [-13.19, -3.58, 17.97], [-16.7, -3.58, 18.01], [-7.51, 3.42, 18.71], [-17.13, -1.05, 18.87], [-11.72, -7.8, 18.91], [-5.41, 0.1, 18.93], [-16.94, -2.63, 19.28], [-5.31, 2.58, 19.33], [-13.89, -5.59, 19.58], [-7.17, 5.65, 20.12], [-15.75, -2.56, 20.4], [-4.09, 2.61, 20.44], [-15.65, -0.05, 20.81], [-9.3, 7.85, 20.91], [-3.91, 1.04, 20.86], [-13.53, -3.34, 20.95], [-4.29, 3.58, 21.71], [-7.74, 3.59, 21.6], [-17.14, -3.33, 22.36], [-11.85, -7.66, 22.77], [-16.9, -0.92, 22.76], [-19.19, 0.07, 22.92], [-7.53, 2.7, 22.94], [-8.2, 6.1, 23.33], [-14.79, -3.08, 23.21], [-6.31, 3.42, 23.78], [-12.31, -6.18, 24.87], [-13.47, -2.52, 24.02], [-1.98, 0.03, 24.65], [-3.93, 1.19, 24.26], [-9.84, 7.82, 24.27], [-3.9, 3.36, 24.19], [-13.07, -3.75, 24.96], [-11.34, -5.06, 6.86], [-10.14, -3.31, 7.91], [-14.21, 1.08, 7.65], [-10.04, -0.99, 7.66], [-12.16, -0.16, 7.71], [-11.44, -6.15, 8.02], [-12.31, -2.5, 8.1], [-7.8, -3.37, 8.45], [-10.26, -5.66, 9.08], [-15.74, 2.62, 9.02], [-6.51, -2.68, 9.17], [-15.88, 0.14, 9.34], [-18.24, 0.94, 9.47], [-13.72, -1.09, 9.58], [-7.96, -5.4, 9.86], [-6.15, -3.58, 10.47], [-9.73, -3.54, 10.5], [-11.54, -5.4, 11.22], [-10.11, -1.03, 11.36], [-14.69, 1.0, 11.39], [-19.46, 0.08, 11.41], [-9.94, -2.59, 11.78], [-9.34, -6.22, 11.84], [-16.84, 3.19, 12.1], [-11.19, -3.2, 12.64], [-8.71, -2.58, 12.89], [-8.15, -6.17, 12.95], [-8.62, -0.1, 13.3], [-13.36, -0.99, 13.31], [-17.92, 1.05, 13.35], [-6.52, -3.42, 13.52], [-8.38, -5.21, 14.22], [-11.89, -5.21, 14.26], [-10.02, -3.42, 14.96], [-14.42, 1.05, 15.12], [-9.86, -0.99, 15.16], [-12.12, -0.1, 15.18], [-11.65, -6.17, 15.53], [-12.22, -2.58, 15.58], [-7.69, -3.2, 15.83], [-10.39, -5.59, 16.39], [-15.83, 2.58, 16.64], [-6.42, -2.63, 16.7], [-15.92, 0.1, 17.05], [-18.19, 0.99, 17.06], [-13.63, -1.05, 17.1], [-8.05, -5.37, 17.27], [-6.18, -3.58, 17.97], [-9.69, -3.58, 18.01], [-11.56, -5.37, 18.71], [-10.12, -1.05, 18.87], [-14.68, 0.99, 18.91], [-19.43, 0.1, 18.93], [-9.93, -2.63, 19.28], [-9.36, -6.22, 19.33], [-16.85, 3.2, 19.58], [-11.18, -3.28, 20.14], [-8.75, -2.52, 20.43], [-8.16, -6.14, 20.44], [-8.59, -0.06, 20.85], [-13.4, -0.94, 20.79], [-17.95, 1.1, 20.93], [-6.56, -3.45, 21.0], [-8.4, -5.07, 21.59], [-12.11, -5.02, 22.37], [-10.03, -3.41, 22.51], [-14.42, 1.02, 22.65], [-9.75, -0.87, 22.83], [-12.14, -0.02, 22.79], [-11.55, -6.17, 23.35], [-12.28, -2.36, 22.89], [-7.73, -3.42, 23.42], [-9.96, -6.02, 23.57], [-15.82, 2.57, 24.07], [-6.52, -2.66, 24.18], [-15.84, 0.14, 24.55], [-17.96, 0.92, 24.71], [-13.72, -1.06, 24.61], [-7.97, -5.58, 24.8], [-6.29, -3.45, 25.6], [-8.46, -2.1, 43.61], [-6.87, -0.38, 44.38], [-4.96, -1.8, 43.28], [-2.62, -0.87, 44.0], [-11.18, 6.96, 42.53], [-9.3, 1.86, 42.5], [-7.23, 0.55, 42.29], [-5.33, 2.0, 41.73], [-3.21, 0.28, 41.73], [-11.61, 5.17, 41.04], [-10.25, -8.11, 40.52], [-7.7, -0.82, 40.35], [-5.97, -2.39, 39.87], [-4.0, -1.03, 39.52], [-12.02, 6.48, 39.07], [-10.17, 7.91, 38.57], [-8.34, 0.63, 38.28], [-6.3, 2.28, 37.9], [-4.37, 0.56, 37.46], [-12.54, 5.02, 37.25], [-11.51, -8.2, 36.71], [-9.14, -1.05, 36.38], [-7.18, -2.31, 35.95], [-5.32, -0.88, 35.44], [-3.13, -2.3, 35.15], [-1.09, -0.65, 34.78], [-9.13, 6.42, 34.33], [-7.33, 2.09, 34.13], [-5.57, 0.6, 33.59], [-3.57, 1.88, 33.25], [-1.6, 0.62, 32.82], [-10.08, 4.98, 32.31], [-8.25, -2.3, 32.02], [-6.09, -0.87, 31.74], [-4.07, -2.46, 31.11], [-2.11, -0.75, 30.95], [-10.36, 6.48, 30.46], [-8.54, 1.47, 30.45], [-6.68, 0.2, 29.7], [-4.75, 1.58, 29.17], [-2.19, 0.97, 28.88], [-11.14, 4.91, 28.87], [-19.56, 0.91, 28.13], [-6.85, -0.87, 27.57], [-5.39, -2.77, 26.94], [-13.18, 6.04, 25.82], [-10.95, 6.13, 26.86], [-10.6, 8.36, 27.29], [-18.8, 0.83, 43.61], [-17.21, 2.56, 44.38], [-15.3, 1.13, 43.28], [-12.96, 2.06, 44.0], [-11.54, 1.1, 42.53], [-9.66, -4.0, 42.5], [-7.6, -5.31, 42.29], [-5.7, -3.86, 41.73], [-13.54, 3.21, 41.73], [-11.97, -0.69, 41.04], [-9.52, 3.61, 40.52], [-18.03, 2.11, 40.35], [-16.31, 0.54, 39.87], [-14.33, 1.91, 39.52], [-12.39, 0.62, 39.07], [-10.53, 2.05, 38.57], [-8.7, -5.23, 38.28], [-6.67, -3.58, 37.9], [-14.7, 3.49, 37.46], [-12.91, -0.84, 37.25], [-10.78, 3.53, 36.71], [-9.51, -6.92, 36.38], [-17.51, 0.62, 35.95], [-15.66, 2.05, 35.44], [-13.46, 0.63, 35.15], [-11.43, 2.28, 34.78], [-9.49, 0.56, 34.33], [-7.7, -3.77, 34.13], [-15.91, 3.53, 33.59], [-13.91, 4.81, 33.25], [-11.94, 3.55, 32.82], [-10.45, -0.88, 32.31], [-18.59, 0.63, 32.02], [-16.55, 2.3, 31.62], [-14.66, 0.48, 31.04], [-12.41, 1.95, 31.05], [-10.68, 0.43, 30.34], [-9.06, -3.83, 30.08], [-7.13, -5.1, 29.72], [-5.2, -3.81, 29.12], [-13.33, 3.16, 28.96], [-11.29, -0.85, 28.39], [-8.84, 3.63, 29.06], [-17.32, 2.17, 27.88], [-15.24, 1.16, 28.41], [-13.73, 1.78, 26.72], [-11.5, 0.8, 26.62], [-9.64, 2.16, 26.94], [-8.1, 3.76, 43.61], [-6.51, 5.49, 44.38], [-15.66, -4.74, 43.28], [-13.32, -3.8, 44.0], [-11.91, -4.76, 42.53], [-8.93, 7.72, 42.5], [-17.93, -2.38, 42.29], [-16.03, -0.93, 41.73], [-13.9, -2.65, 41.73], [-12.33, -6.55, 41.04], [-9.88, -2.25, 40.52], [-7.33, 5.05, 40.35], [-5.61, 3.48, 39.87], [-14.7, -3.96, 39.52], [-12.75, -5.25, 39.07], [-10.89, -3.81, 38.57], [-7.97, 6.49, 38.28], [-17.0, -0.65, 37.9], [-15.07, -2.38, 37.46], [-13.27, -6.7, 37.25], [-11.15, -2.33, 36.71], [-8.78, 4.81, 36.38], [-6.81, 3.55, 35.95], [-16.02, -3.81, 35.44], [-13.82, -5.23, 35.15], [-11.79, -3.58, 34.78], [-9.85, -5.31, 34.33], [-18.03, -0.84, 34.13], [-16.27, -2.33, 33.59], [-14.27, -1.05, 33.25], [-12.3, -2.31, 32.82], [-10.81, -6.74, 32.31], [-7.89, 3.56, 32.02], [-16.88, -3.61, 31.64], [-4.04, 3.3, 31.04], [-12.9, -3.83, 31.06], [-11.05, -5.19, 30.42], [-19.42, -0.97, 30.14], [-17.52, -2.26, 29.76], [-15.46, -1.08, 29.08], [-13.18, -2.58, 28.73], [-11.49, -5.97, 28.24], [-9.02, -2.32, 27.84], [-6.96, 5.05, 27.97], [-5.1, 3.75, 28.45], [-14.5, -4.23, 27.13], [-12.08, -4.76, 26.01], [-10.07, -3.48, 25.75]], "largest_force_eV_per_A": 0.049}, "notes_on_the_results": {"warnings": ["The joined cell has rearranged, moving an atom of Se in AgAlSe₂ by 2.1 Å, and another search could end elsewhere.", "Alone, the slab of AgAlSe₂ has rearranged, moving an atom of Se by 1.7 Å. Its bare levels are that slab's, and the work is measured against it."]}, "run_times": ["structure search with the learned potential PET-MAD and D3 (384 atoms): 1,414 s on 16 vCPUs (Intel Xeon).", "r²SCAN+rVV10 potentials and edges of a bulk crystal in our DFT code, 2 runs (8 to 32 atoms): 6 to 19 s each on 16 vCPUs (AMD EPYC, Intel Xeon).", "HSE06 band edges of a bulk crystal in our DFT code (32 atoms): 12 s on 60 vCPUs (AMD EPYC).", "HSE06 band edges of a bulk crystal in our DFT code (8 atoms): 9 s on 16 vCPUs (AMD EPYC).", "r²SCAN+rVV10 relaxation of a slab in our DFT code, 2 runs (384 atoms): 2,296 to 2,764 s each on 60 vCPUs (Intel Xeon).", "r²SCAN+rVV10 single point of a slab in our DFT code, 2 runs (384 atoms): 479 to 573 s each on 60 vCPUs (Intel Xeon).", "r²SCAN+rVV10 relaxation of a slab in our DFT code, 3 runs (144 to 240 atoms): 463 to 637 s each on 16 vCPUs (Intel Xeon).", "r²SCAN+rVV10 single point of a slab in our DFT code, 3 runs (144 to 240 atoms): 149 to 255 s each on 16 vCPUs (Intel Xeon)."]}